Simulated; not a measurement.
{"material": "F-43m CdSe(110) on Fdd2 Au₂O₃(010)", "family": "junctions of semiconductors and insulators", "design": {"substrate": "Au2O3", "film": "CdSe F-43m", "fit": 1}, "method": "One abrupt interface between two stoichiometric slabs in vacuum, at 0 K, with the film strained to the substrate. Indices are on the axes of each space group's standard setting. Each crystal was relaxed beforehand in r²SCAN+rVV10 in VASP. The learned potential PET-MAD ranked its faces and endings, and with D3 chose the arrangement, and but for magnetic metals and some other magnets set the film's thinning and inner displacements and each slab's far face, which DFT holds as they are. r²SCAN+rVV10 in our DFT code (PAW, 480 eV, dipole correction) relaxed up to 6 Å on each side of the interface, and the same atoms of each slab alone, for up to three pairs of endings. The values are those of the pair with the highest work of separation less the cost of its two cuts, which is the potential's less what the bare slabs gain in DFT. Band edges are those of the unstrained bulk crystals in HSE06, plus any spin–orbit shift from r²SCAN in VASP, lined up by the atoms' potentials in each slab's middle, and followed to the interface along any field there.", "check_against_measurements": {"summary": "The valence offsets were compared with published measurements on 103 pairs, whatever face was measured, and the conduction offsets on 40, many of them derived from measured gaps. They were 0.91 and 0.93 eV off (root mean square). Half of the valence offsets were within 0.38 eV, but 19 missed by over 1 eV, and the worst by 3.9 eV. Sorted afterwards, those with a face that is said to be made neutral by a partly filled plane, or with a warning of a field, did no better than predicting no change, and those with a gap of over 6 eV were about 1.2 eV off. The work and the dipole are unchecked. About a fifth of the library was added after this comparison: most of its magnets, ordered alloys and semimetals, every crystal of over 24 atoms, and those with Pr, Nd or a noble gas.", "properties": {"valence offset": {"bar": "missed, with a mean error in a change of 0.92 eV, against a bar of 0.35 and 1.76 for predicting no change", "least_change_taken_as_resolved": "0.95 eV"}, "conduction offset": {"bar": "missed, with a mean error in a change of 0.70 eV, against a bar of 0.35 and 1.42 for predicting no change", "least_change_taken_as_resolved": "0.95 eV"}}}, "known_limit": "Our DFT code often warns that a k-mesh, which is shifted off Γ, lacks the crystal's symmetry. For 107 bulk crystals with that warning, the HSE06 gaps were within 0.1 eV of VASP's. Its effect on the slabs is untested.", "warnings": ["Nothing tests how far the two crystals would react in time, or whether this interface could be grown. Other faces, endings or oxygen contents can give very different values."], "caution": "Some of these results are doubtful; see the notes after them.", "substrate": {"formula": "Au2O3", "space_group": "Fdd2", "lattice_lengths_A": [10.542, 12.862, 3.847], "face": "(010)", "cells_in_the_ending": 1, "outer_planes_before_relaxing": "O, Au at 0.5 Å, O at 1.1 Å, Au at 1.6 Å", "on_the_relaxed_bare_face": "each element's outermost atom lies at a depth of 0.0 Å for O and 0.5 Å for Au", "hse06_gap_eV": 2.5, "r2scan_rvv10_gap_without_spin_orbit_coupling_eV": 1.28, "spin_orbit_coupling_included": true, "bare_ionisation_energy_eV": 7.57, "bare_electron_affinity_eV": 5.06}, "film": {"formula": "CdSe", "space_group": "F-43m", "lattice_lengths_A": [6.111, 6.111, 6.111], "face": "(110)", "cells_in_the_ending": 1, "outer_planes_before_relaxing": "CdSe, CdSe at 2.2 Å", "on_the_relaxed_bare_face": "each element's outermost atom lies at a depth of 0.0 Å for Se and 0.7 Å for Cd", "note": "The lattice lengths are the unstrained crystal's, and the bare levels the strained film's.", "hse06_gap_eV": 1.39, "r2scan_rvv10_gap_without_spin_orbit_coupling_eV": 1.01, "spin_orbit_coupling_included": true, "bare_ionisation_energy_eV": 6.17, "bare_electron_affinity_eV": 4.78}, "fit": "3 cells of CdSe(110) on 4 of Au₂O₃(010), with [1-1-2] along [001], in 81.1 Å² and 206 atoms; the film is strained by +2.8% and −0.4% in the plane and −1.2% along its normal", "values": {"valence_offset_eV": 0.57, "conduction_offset_eV": -0.54, "work_of_separation_J_per_m2": 1.55, "shortest_distance_across_A": 2.18, "interface_dipole_eV": -0.82, "alignment": "straddling (type I), with the lower conduction edge in CdSe and the higher valence edge in CdSe"}, "standard_errors": {}, "definitions": {"valence_offset_eV": "The film's valence edge less the substrate's.", "conduction_offset_eV": "The film's conduction edge less the substrate's.", "work_of_separation_J_per_m2": "The energy to part the interface into two relaxed slabs, with the film still strained.", "shortest_distance_across_A": "The shortest distance between an atom of the substrate and one of the film.", "interface_dipole_eV": "How far joining raises the film's levels against the substrate's, from where a common vacuum level puts them."}, "search": ["the learned potential PET-MAD, with D3's dispersion, relaxed 32 placings, and has a work of separation of 1.62 J/m² for this one", "Au₂O₃ ends, before relaxing and in one cell of its face, in O, Au at 0.5 Å, O at 1.1 Å, Au at 1.6 Å", "CdSe ends, before relaxing and in one cell of its face, in CdSe, CdSe at 2.2 Å"], "other_endings": [], "bonding": "shortest distance across 2.18 Å (Cd–O, the film's atom first); contacts within 1.17 times their covalent radii and 0.7 Å of both atoms' shortest: Cd–O 7.4 per nm² at 2.18–2.42 Å, Se–Au 4.9 per nm² at 2.42–2.49 Å", "structure": {"cell_A": [[-7.694, 0.0, 0.0], [0.0, -10.542, 0.0], [0.0, 0.0, 57.6]], "symbols": "O Au O Au O O Au O Au O O Au O Au O O Au O Au O O Au O Au O O Au O Au O O Au O Au O O Au O Au O O Au O Au O O Au O Au O O Au O Au O O Au O Au O O Au O Au O O Au O Au O O Au O Au O O Au O Au O O Au O Au O O Au O Au O O Au O Au O O Au O Au O O Au O Au O O Au O Au O O Au O Au O O Au O Au O O Au O Au O O Au O Au O O Au O Au O O Au O Au O Cd Se Cd Se Cd Se Cd Se Cd Se Cd Se Cd Se Cd Se Cd Se Cd Se Cd Se Cd Se Cd Se Cd Se Cd Se Cd Se Cd Se Cd Se Cd Se Cd Se Cd Se Cd Se Cd Se Cd Se Cd Se Cd Se Cd Se Cd Se Cd Se Cd Se Cd Se Cd Se Cd Se", "substrate_atoms": 140, "positions_from_the_learned_potential_A": [[-6.6, -2.61, 6.84], [-5.21, -3.88, 7.35], [-3.85, -5.28, 7.62], [-6.93, -1.42, 8.35], [-4.44, -2.82, 8.98], [-7.24, -0.18, 9.99], [-3.89, -4.04, 10.47], [-6.49, -2.64, 11.06], [-3.87, -1.23, 11.63], [-3.36, -5.08, 12.11], [-4.33, -2.44, 13.21], [-2.91, -3.87, 13.68], [-5.51, -5.27, 14.27], [-4.83, -1.4, 14.86], [-6.25, -2.83, 15.33], [-5.29, -0.19, 16.42], [-5.79, -4.04, 16.9], [-4.55, -2.64, 17.48], [-5.79, -1.23, 18.07], [-5.29, -5.08, 18.54], [-6.25, -2.44, 19.64], [-4.83, -3.87, 20.11], [-3.59, -5.27, 20.7], [-6.75, -1.4, 21.29], [-4.33, -2.83, 21.76], [-7.21, -0.19, 22.86], [-3.88, -4.03, 23.32], [-6.48, -2.63, 23.91], [-3.88, -1.23, 24.5], [-3.37, -5.08, 24.95], [-4.36, -2.38, 26.08], [-2.99, -3.86, 26.56], [-5.66, -5.2, 27.36], [-5.02, -1.31, 27.79], [-6.34, -2.76, 28.15], [-2.75, -2.61, 6.84], [-1.36, -3.88, 7.35], [-0.0, -5.28, 7.62], [-3.08, -1.42, 8.35], [-0.6, -2.82, 8.98], [-3.39, -0.18, 9.99], [-0.05, -4.04, 10.47], [-2.64, -2.64, 11.06], [-0.03, -1.23, 11.63], [-7.21, -5.08, 12.11], [-0.48, -2.44, 13.21], [-6.75, -3.87, 13.68], [-1.66, -5.27, 14.27], [-0.98, -1.4, 14.86], [-2.4, -2.83, 15.33], [-1.44, -0.19, 16.42], [-1.94, -4.04, 16.9], [-0.7, -2.64, 17.48], [-1.94, -1.23, 18.07], [-1.44, -5.08, 18.54], [-2.4, -2.44, 19.64], [-0.98, -3.87, 20.11], [-7.43, -5.27, 20.7], [-2.91, -1.4, 21.29], [-0.48, -2.83, 21.76], [-3.36, -0.19, 22.86], [-0.02, -4.04, 23.33], [-2.64, -2.63, 23.93], [-0.05, -1.24, 24.5], [-7.23, -5.08, 24.97], [-0.56, -2.44, 25.99], [-6.84, -3.82, 26.53], [-1.77, -5.3, 27.22], [-1.29, -1.53, 27.98], [-2.64, -2.99, 28.3], [-4.68, -7.88, 6.84], [-3.28, -9.15, 7.35], [-1.93, -0.0, 7.62], [-5.01, -6.69, 8.35], [-2.52, -8.09, 8.98], [-5.31, -5.45, 9.99], [-1.97, -9.31, 10.47], [-4.56, -7.91, 11.06], [-1.95, -6.51, 11.63], [-1.44, -10.35, 12.11], [-2.4, -7.71, 13.21], [-0.98, -9.14, 13.68], [-3.59, 0.0, 14.27], [-2.91, -6.67, 14.86], [-4.33, -8.1, 15.33], [-3.36, -5.46, 16.42], [-3.87, -9.31, 16.9], [-2.62, -7.91, 17.48], [-3.87, -6.51, 18.07], [-3.36, -10.35, 18.54], [-4.33, -7.71, 19.64], [-2.91, -9.14, 20.11], [-1.66, 0.0, 20.7], [-4.83, -6.67, 21.29], [-2.4, -8.1, 21.76], [-5.29, -5.46, 22.86], [-1.95, -9.31, 23.35], [-4.56, -7.91, 23.9], [-1.96, -6.51, 24.48], [-1.45, -10.35, 25.01], [-2.48, -7.73, 25.98], [-1.11, -9.15, 26.65], [-3.66, -10.44, 27.41], [-3.09, -6.72, 27.68], [-4.52, -8.02, 28.15], [-0.83, -7.88, 6.84], [-7.13, -9.15, 7.35], [-5.77, -0.0, 7.62], [-1.16, -6.69, 8.35], [-6.37, -8.09, 8.98], [-1.47, -5.45, 9.99], [-5.82, -9.31, 10.47], [-0.72, -7.91, 11.06], [-5.8, -6.51, 11.63], [-5.29, -10.35, 12.11], [-6.25, -7.71, 13.21], [-4.83, -9.14, 13.68], [-7.43, 0.0, 14.27], [-6.75, -6.67, 14.86], [-0.48, -8.1, 15.33], [-7.21, -5.46, 16.42], [-0.02, -9.31, 16.9], [-6.47, -7.91, 17.48], [-0.02, -6.51, 18.07], [-7.21, -10.35, 18.54], [-0.48, -7.71, 19.64], [-6.75, -9.14, 20.11], [-5.51, 0.0, 20.7], [-0.98, -6.67, 21.29], [-6.25, -8.1, 21.76], [-1.44, -5.46, 22.86], [-5.8, -9.31, 23.32], [-0.7, -7.91, 23.92], [-5.81, -6.53, 24.51], [-5.31, -10.35, 24.98], [-6.3, -7.75, 26.01], [-4.91, -9.12, 26.55], [-0.06, -10.53, 27.65], [-7.03, -6.6, 27.85], [-0.76, -8.03, 28.27], [-6.49, -1.93, 50.04], [-1.05, -2.97, 50.76], [-2.24, -2.17, 48.57], [-2.21, -10.06, 48.43], [-6.1, -2.17, 46.28], [-0.94, -3.02, 46.37], [-2.23, -2.19, 44.2], [-2.19, -10.08, 44.2], [-6.07, -2.19, 42.07], [-0.91, -3.05, 42.07], [-2.23, -2.19, 39.93], [-2.19, -10.08, 39.93], [-6.07, -2.19, 37.8], [-0.91, -3.05, 37.8], [-2.23, -2.19, 35.66], [-2.19, -10.08, 35.66], [-6.21, -1.97, 33.64], [-0.92, -3.13, 33.58], [-2.57, -1.99, 31.69], [-1.97, -9.89, 31.56], [-4.77, -4.02, 29.14], [-0.48, -2.3, 30.17], [-1.36, -5.44, 50.04], [-3.61, -6.48, 50.76], [-4.8, -5.68, 48.57], [-4.77, -3.03, 48.43], [-0.98, -5.68, 46.28], [-3.51, -6.54, 46.37], [-4.79, -5.7, 44.2], [-4.75, -3.05, 44.2], [-0.94, -5.7, 42.07], [-3.47, -6.56, 42.07], [-4.79, -5.7, 39.93], [-4.75, -3.05, 39.93], [-0.94, -5.7, 37.8], [-3.47, -6.56, 37.8], [-4.79, -5.7, 35.66], [-4.75, -3.05, 35.66], [-0.85, -5.8, 33.39], [-3.37, -6.68, 33.71], [-5.09, -5.87, 31.97], [-4.86, -3.23, 31.72], [-0.85, -4.77, 29.35], [-3.21, -6.0, 29.97], [-3.92, -8.96, 50.04], [-6.18, -10.0, 50.76], [-7.37, -9.2, 48.57], [-7.34, -6.55, 48.43], [-3.54, -9.19, 46.28], [-6.07, -10.05, 46.37], [-7.36, -9.22, 44.2], [-7.32, -6.56, 44.2], [-3.51, -9.22, 42.07], [-6.04, -10.08, 42.07], [-7.36, -9.22, 39.93], [-7.32, -6.56, 39.93], [-3.51, -9.22, 37.8], [-6.04, -10.08, 37.8], [-7.36, -9.22, 35.66], [-7.32, -6.56, 35.66], [-3.65, -9.31, 33.57], [-6.17, -9.94, 33.38], [-7.49, -9.23, 29.83], [-7.4, -6.62, 31.16], [-3.41, -9.36, 29.52], [-5.53, -0.34, 30.01]], "relaxed_positions_A": [[-6.6, -2.61, 6.84], [-5.21, -3.88, 7.35], [-3.85, -5.28, 7.62], [-6.93, -1.42, 8.35], [-4.44, -2.82, 8.98], [-7.24, -0.18, 9.99], [-3.89, -4.04, 10.47], [-6.49, -2.64, 11.06], [-3.87, -1.23, 11.63], [-3.36, -5.08, 12.11], [-4.33, -2.44, 13.21], [-2.91, -3.87, 13.68], [-5.51, -5.27, 14.27], [-4.83, -1.4, 14.86], [-6.25, -2.83, 15.33], [-5.29, -0.19, 16.42], [-5.79, -4.04, 16.9], [-4.55, -2.64, 17.48], [-5.79, -1.23, 18.07], [-5.29, -5.08, 18.54], [-6.25, -2.44, 19.64], [-4.83, -3.87, 20.11], [-3.59, -5.27, 20.7], [-6.75, -1.4, 21.29], [-4.33, -2.83, 21.76], [-7.21, -0.19, 22.86], [-3.87, -4.04, 23.31], [-6.47, -2.65, 23.9], [-3.89, -1.24, 24.49], [-3.35, -5.11, 24.93], [-4.36, -2.43, 26.04], [-2.96, -3.89, 26.5], [-5.62, -5.25, 27.43], [-4.95, -1.34, 27.74], [-6.28, -2.79, 28.16], [-2.75, -2.61, 6.84], [-1.36, -3.88, 7.35], [-0.0, -5.28, 7.62], [-3.08, -1.42, 8.35], [-0.6, -2.82, 8.98], [-3.39, -0.18, 9.99], [-0.05, -4.04, 10.47], [-2.64, -2.64, 11.06], [-0.03, -1.23, 11.63], [-7.21, -5.08, 12.11], [-0.48, -2.44, 13.21], [-6.75, -3.87, 13.68], [-1.66, -5.27, 14.27], [-0.98, -1.4, 14.86], [-2.4, -2.83, 15.33], [-1.44, -0.19, 16.42], [-1.94, -4.04, 16.9], [-0.7, -2.64, 17.48], [-1.94, -1.23, 18.07], [-1.44, -5.08, 18.54], [-2.4, -2.44, 19.64], [-0.98, -3.87, 20.11], [-7.43, -5.27, 20.7], [-2.91, -1.4, 21.29], [-0.48, -2.83, 21.76], [-3.36, -0.19, 22.86], [-0.03, -4.04, 23.33], [-2.65, -2.63, 23.9], [-0.02, -1.26, 24.48], [-7.23, -5.08, 24.99], [-0.52, -2.47, 25.97], [-6.8, -3.86, 26.57], [-1.66, -5.26, 27.2], [-1.2, -1.56, 27.84], [-2.61, -2.96, 28.2], [-4.68, -7.88, 6.84], [-3.28, -9.15, 7.35], [-1.93, -0.0, 7.62], [-5.01, -6.69, 8.35], [-2.52, -8.09, 8.98], [-5.31, -5.45, 9.99], [-1.97, -9.31, 10.47], [-4.56, -7.91, 11.06], [-1.95, -6.51, 11.63], [-1.44, -10.35, 12.11], [-2.4, -7.71, 13.21], [-0.98, -9.14, 13.68], [-3.59, 0.0, 14.27], [-2.91, -6.67, 14.86], [-4.33, -8.1, 15.33], [-3.36, -5.46, 16.42], [-3.87, -9.31, 16.9], [-2.62, -7.91, 17.48], [-3.87, -6.51, 18.07], [-3.36, -10.35, 18.54], [-4.33, -7.71, 19.64], [-2.91, -9.14, 20.11], [-1.66, 0.0, 20.7], [-4.83, -6.67, 21.29], [-2.4, -8.1, 21.76], [-5.29, -5.46, 22.86], [-1.94, -9.32, 23.33], [-4.58, -7.89, 23.93], [-1.93, -6.53, 24.46], [-1.44, -10.39, 24.98], [-2.39, -7.75, 25.98], [-1.03, -9.21, 26.59], [-3.64, -10.45, 27.29], [-2.95, -6.71, 27.68], [-4.38, -8.02, 28.12], [-0.83, -7.88, 6.84], [-7.13, -9.15, 7.35], [-5.77, -0.0, 7.62], [-1.16, -6.69, 8.35], [-6.37, -8.09, 8.98], [-1.47, -5.45, 9.99], [-5.82, -9.31, 10.47], [-0.72, -7.91, 11.06], [-5.8, -6.51, 11.63], [-5.29, -10.35, 12.11], [-6.25, -7.71, 13.21], [-4.83, -9.14, 13.68], [-7.43, 0.0, 14.27], [-6.75, -6.67, 14.86], [-0.48, -8.1, 15.33], [-7.21, -5.46, 16.42], [-0.02, -9.31, 16.9], [-6.47, -7.91, 17.48], [-0.02, -6.51, 18.07], [-7.21, -10.35, 18.54], [-0.48, -7.71, 19.64], [-6.75, -9.14, 20.11], [-5.51, 0.0, 20.7], [-0.98, -6.67, 21.29], [-6.25, -8.1, 21.76], [-1.44, -5.46, 22.86], [-5.81, -9.3, 23.33], [-0.69, -7.93, 23.9], [-5.82, -6.49, 24.5], [-5.3, -10.34, 24.98], [-6.31, -7.67, 26.06], [-4.87, -9.09, 26.54], [0.06, -10.61, 27.49], [-6.83, -6.79, 27.88], [-0.59, -8.17, 28.22], [-6.66, -1.83, 50.1], [-1.22, -2.88, 50.82], [-2.42, -2.07, 48.63], [-2.38, -9.96, 48.49], [-6.28, -2.07, 46.34], [-1.12, -2.93, 46.43], [-2.4, -2.09, 44.26], [-2.37, -9.98, 44.26], [-6.25, -2.09, 42.13], [-1.08, -2.95, 42.13], [-2.4, -2.09, 39.99], [-2.37, -9.98, 39.99], [-6.25, -2.09, 37.86], [-1.08, -2.95, 37.86], [-2.4, -2.09, 35.72], [-2.37, -9.98, 35.72], [-6.31, -1.9, 33.66], [-1.11, -2.88, 33.56], [-2.82, -1.65, 31.68], [-1.97, -9.56, 31.66], [-4.75, -3.98, 29.2], [-0.71, -1.98, 30.21], [-1.53, -5.35, 50.1], [-3.79, -6.39, 50.82], [-4.98, -5.59, 48.63], [-4.95, -2.94, 48.49], [-1.15, -5.59, 46.34], [-3.68, -6.44, 46.43], [-4.97, -5.61, 44.26], [-4.93, -2.95, 44.26], [-1.12, -5.61, 42.13], [-3.65, -6.47, 42.13], [-4.97, -5.61, 39.99], [-4.93, -2.95, 39.99], [-1.12, -5.61, 37.86], [-3.65, -6.47, 37.86], [-4.97, -5.61, 35.72], [-4.93, -2.95, 35.72], [-1.43, -5.39, 33.98], [-3.67, -6.66, 33.73], [-5.14, -5.86, 31.75], [-4.92, -3.2, 31.81], [-0.99, -4.4, 29.28], [-3.12, -5.92, 29.96], [-4.1, -8.86, 50.1], [-6.35, -9.9, 50.82], [-7.55, -9.1, 48.63], [-7.51, -6.45, 48.49], [-3.72, -9.1, 46.34], [-6.25, -9.96, 46.43], [-7.53, -9.12, 44.26], [-7.5, -6.47, 44.26], [-3.69, -9.12, 42.13], [-6.21, -9.98, 42.13], [-7.53, -9.12, 39.99], [-7.5, -6.47, 39.99], [-3.69, -9.12, 37.86], [-6.21, -9.98, 37.86], [-7.53, -9.12, 35.72], [-7.5, -6.47, 35.72], [-3.82, -9.34, 33.62], [-6.34, -9.84, 33.42], [-7.55, -9.58, 29.76], [-7.24, -6.44, 30.31], [-3.3, -9.34, 29.47], [-5.35, -0.35, 29.94]], "largest_force_eV_per_A": 0.028}, "notes_on_the_results": {"warnings": ["Alone, the slab of Au₂O₃ has states deep in its gap, as a face that isn't fully reconstructed does. Its bare levels, the dipole and the work may therefore be far from a real surface's, and so may the line-up where the crystals hardly bond.", "The joined cell has rearranged, moving an atom of Cd in CdSe by 2.4 Å, and another search could end elsewhere."]}, "run_times": ["structure search with the learned potential PET-MAD and D3 (206 atoms): 700 s on 16 vCPUs (AMD EPYC).", "r²SCAN+rVV10 potentials and edges of a bulk crystal in our DFT code, 2 runs (2 to 10 atoms): 6 to 10 s each on 16 vCPUs (AMD EPYC, Intel Xeon).", "HSE06 band edges of a bulk crystal in our DFT code, 2 runs (2 to 10 atoms): 11 to 13 s each on 16 vCPUs (AMD EPYC, Intel Xeon).", "r²SCAN+rVV10 relaxation of a slab in our DFT code, 3 runs (66 to 206 atoms): 84 to 1,483 s each on 16 vCPUs (Intel Xeon).", "r²SCAN+rVV10 single point of a slab in our DFT code, 3 runs (66 to 206 atoms): 101 to 487 s each on 16 vCPUs (Intel Xeon)."]}